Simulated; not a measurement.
{"series": "Wet etching by HF₂⁻, with 3 further water molecules: Si(OH)₃ bound to a precursor's leftover group", "what_changes": "the group that leaves", "about": "These values are gathered from the members' own records, and the series may have further members that aren't given here. A pair of members is compared in the methods that have both. The methods disagree on it if two put it in opposite orders, each by more than any stated margin, and it's otherwise too close to tell if one is within that margin. Signs are counted likewise. A percentage is null where the mean size is within the margin. Agreement between methods doesn't show that they're right.", "quantities": [{"quantity": "the free-energy barrier at 25 °C, in kJ/mol, as the largest rise from the separate reactants, their complex or an intermediate", "methods_and_checks": ["Each cluster is a free molecule, whose name gives the bond that breaks after a dash, or as atoms 1 and 2 of its SMILES, and one step's rate isn't a film's etch rate. The functionals' values are def2-TZVPD single points by PySCF 2.15.1, in SMD water unless another continuum is named, on B3LYP-D4's structures, which a learned potential proposed, and with B3LYP-D4's vibrations. Any CCSD(T) is Psi4 1.11's DLPNO, with MP2's correction to the basis limit and ωB97M-V's solvation. The separate reactants are the cluster alone, and the etchant with its waters, each at 1 mol/L but for water, which is pure. Every method's barrier is along the path whose top is the lowest found by ωB97M-V, though it may start from a minimum beside that path, and every method's highest free energy is on that same path, which needn't be the lowest by the other methods. These calculations missed their check against measurements. ωB97M-V's barriers are 13 kJ/mol (17%) off on average for molecules in water, and order 49 of 53 clearly different pairs rightly, but its differences are about as far off as the measured ones are large. Against films' etch rates it's 27 kJ/mol (30%) off for Si, Ge and their compounds, and 44 (54%) too low for metals' oxides. It orders only 24 of 35 clear pairs of films rightly, and wrongly makes nitride faster than silica in dilute HF, and Ge slower than Si in H₂O₂."], "members": [{"member": "Si(OH)₃–OH", "note": "Associative.", "ωB97M-V": 58.9, "PBE0-D3(BJ)": 58.7, "r²SCAN-D4": 46.6, "LC-ωPBE-D3(BJ)": 65.2, "CCSD(T)": 69.6, "ωB97M-V in C-PCM": 56.3}, {"member": "Si(OH)₃–OCH₃", "note": "Associative.", "ωB97M-V": 64.2, "PBE0-D3(BJ)": 58.9, "r²SCAN-D4": 44.4, "LC-ωPBE-D3(BJ)": 67.6, "CCSD(T)": 73.1, "ωB97M-V in C-PCM": 61.2}, {"member": "Si(OH)₃–OC₂H₅", "note": "Associative.", "ωB97M-V": 56.7, "PBE0-D3(BJ)": 59.0, "r²SCAN-D4": 51.6, "LC-ωPBE-D3(BJ)": 63.8, "ωB97M-V in C-PCM": 53.0}, {"member": "Si(OH)₃–OC(O)CH₃", "note": "Associative.", "ωB97M-V": 33.7, "PBE0-D3(BJ)": 38.3, "r²SCAN-D4": 25.6, "LC-ωPBE-D3(BJ)": 45.0, "ωB97M-V in C-PCM": 32.3}], "agreement": {"margin": 4.0, "all methods": {"on_each_member's_sign": {"agree": 4, "disagree": 0}, "on_each_pair's_order": {"agree": 3, "disagree": 1, "too_close_to_tell": 2}}, "PBE0-D3(BJ) against ωB97M-V": {"on_each_member's_sign": {"agree": 4, "disagree": 0}, "on_each_pair's_order": {"agree": 3, "disagree": 0, "too_close_to_tell": 3}, "mean_difference": 0.35, "mean_absolute_difference_as_percent_of_the_mean_size": 5.8, "mean_absolute_difference_in_changes_between_members_as_percent_of_their_mean_size": 34.4}, "r²SCAN-D4 against ωB97M-V": {"on_each_member's_sign": {"agree": 4, "disagree": 0}, "on_each_pair's_order": {"agree": 3, "disagree": 1, "too_close_to_tell": 2}, "mean_difference": -11.3, "mean_absolute_difference_as_percent_of_the_mean_size": 21.2, "mean_absolute_difference_in_changes_between_members_as_percent_of_their_mean_size": 51.5}, "LC-ωPBE-D3(BJ) against ωB97M-V": {"on_each_member's_sign": {"agree": 4, "disagree": 0}, "on_each_pair's_order": {"agree": 3, "disagree": 0, "too_close_to_tell": 3}, "mean_difference": 7.02, "mean_absolute_difference_as_percent_of_the_mean_size": 13.2, "mean_absolute_difference_in_changes_between_members_as_percent_of_their_mean_size": 26.1}, "ωB97M-V in C-PCM against ωB97M-V": {"on_each_member's_sign": {"agree": 4, "disagree": 0}, "on_each_pair's_order": {"agree": 5, "disagree": 0, "too_close_to_tell": 1}, "mean_difference": -2.68, "mean_absolute_difference_as_percent_of_the_mean_size": 5.0, "mean_absolute_difference_in_changes_between_members_as_percent_of_their_mean_size": 7.8}, "CCSD(T) against ωB97M-V": {"on_each_member's_sign": {"agree": 2, "disagree": 0}, "on_each_pair's_order": {"agree": 0, "disagree": 0, "too_close_to_tell": 1}, "mean_difference": 9.8, "mean_absolute_difference_as_percent_of_the_mean_size": 15.9, "mean_absolute_difference_in_changes_between_members_as_percent_of_their_mean_size": 34.0}}}, {"quantity": "the path's highest free energy above the separate reactants at 25 °C, in kJ/mol", "methods_and_checks": ["Each cluster is a free molecule, whose name gives the bond that breaks after a dash, or as atoms 1 and 2 of its SMILES, and one step's rate isn't a film's etch rate. The functionals' values are def2-TZVPD single points by PySCF 2.15.1, in SMD water unless another continuum is named, on B3LYP-D4's structures, which a learned potential proposed, and with B3LYP-D4's vibrations. Any CCSD(T) is Psi4 1.11's DLPNO, with MP2's correction to the basis limit and ωB97M-V's solvation. The separate reactants are the cluster alone, and the etchant with its waters, each at 1 mol/L but for water, which is pure. Every method's barrier is along the path whose top is the lowest found by ωB97M-V, though it may start from a minimum beside that path, and every method's highest free energy is on that same path, which needn't be the lowest by the other methods. These calculations missed their check against measurements. ωB97M-V's barriers are 13 kJ/mol (17%) off on average for molecules in water, and order 49 of 53 clearly different pairs rightly, but its differences are about as far off as the measured ones are large. Against films' etch rates it's 27 kJ/mol (30%) off for Si, Ge and their compounds, and 44 (54%) too low for metals' oxides. It orders only 24 of 35 clear pairs of films rightly, and wrongly makes nitride faster than silica in dilute HF, and Ge slower than Si in H₂O₂."], "members": [{"member": "Si(OH)₃–OH", "ωB97M-V": 58.9, "PBE0-D3(BJ)": 58.7, "r²SCAN-D4": 46.6, "LC-ωPBE-D3(BJ)": 65.2, "CCSD(T)": 69.6, "ωB97M-V in C-PCM": 56.3}, {"member": "Si(OH)₃–OCH₃", "ωB97M-V": 64.2, "PBE0-D3(BJ)": 58.9, "r²SCAN-D4": 44.4, "LC-ωPBE-D3(BJ)": 67.6, "CCSD(T)": 73.1, "ωB97M-V in C-PCM": 61.2}, {"member": "Si(OH)₃–OC₂H₅", "ωB97M-V": 56.7, "PBE0-D3(BJ)": 59.0, "r²SCAN-D4": 51.6, "LC-ωPBE-D3(BJ)": 63.8, "ωB97M-V in C-PCM": 53.0}, {"member": "Si(OH)₃–OC(O)CH₃", "ωB97M-V": 33.7, "PBE0-D3(BJ)": 38.3, "r²SCAN-D4": 25.6, "LC-ωPBE-D3(BJ)": 45.0, "ωB97M-V in C-PCM": 32.3}], "agreement": {"margin": 4.0, "all methods": {"on_each_member's_sign": {"agree": 4, "disagree": 0}, "on_each_pair's_order": {"agree": 3, "disagree": 1, "too_close_to_tell": 2}}, "PBE0-D3(BJ) against ωB97M-V": {"on_each_member's_sign": {"agree": 4, "disagree": 0}, "on_each_pair's_order": {"agree": 3, "disagree": 0, "too_close_to_tell": 3}, "mean_difference": 0.35, "mean_absolute_difference_as_percent_of_the_mean_size": 5.8, "mean_absolute_difference_in_changes_between_members_as_percent_of_their_mean_size": 34.4}, "r²SCAN-D4 against ωB97M-V": {"on_each_member's_sign": {"agree": 4, "disagree": 0}, "on_each_pair's_order": {"agree": 3, "disagree": 1, "too_close_to_tell": 2}, "mean_difference": -11.3, "mean_absolute_difference_as_percent_of_the_mean_size": 21.2, "mean_absolute_difference_in_changes_between_members_as_percent_of_their_mean_size": 51.5}, "LC-ωPBE-D3(BJ) against ωB97M-V": {"on_each_member's_sign": {"agree": 4, "disagree": 0}, "on_each_pair's_order": {"agree": 3, "disagree": 0, "too_close_to_tell": 3}, "mean_difference": 7.02, "mean_absolute_difference_as_percent_of_the_mean_size": 13.2, "mean_absolute_difference_in_changes_between_members_as_percent_of_their_mean_size": 26.1}, "ωB97M-V in C-PCM against ωB97M-V": {"on_each_member's_sign": {"agree": 4, "disagree": 0}, "on_each_pair's_order": {"agree": 5, "disagree": 0, "too_close_to_tell": 1}, "mean_difference": -2.68, "mean_absolute_difference_as_percent_of_the_mean_size": 5.0, "mean_absolute_difference_in_changes_between_members_as_percent_of_their_mean_size": 7.8}, "CCSD(T) against ωB97M-V": {"on_each_member's_sign": {"agree": 2, "disagree": 0}, "on_each_pair's_order": {"agree": 0, "disagree": 0, "too_close_to_tell": 1}, "mean_difference": 9.8, "mean_absolute_difference_as_percent_of_the_mean_size": 15.9, "mean_absolute_difference_in_changes_between_members_as_percent_of_their_mean_size": 34.0}}}]}